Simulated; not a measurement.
{"material": "P6₃/mmc V₂AlC(0001) on P6₃/mmc Zr₂N₂S(0001)", "family": "metals on semiconductors and insulators", "design": {"substrate": "Zr2N2S", "film": "V2AlC", "fit": 1}, "method": "One abrupt interface between two stoichiometric slabs in vacuum, at 0 K, with the film strained to the substrate. Indices are on the axes of each space group's standard setting. Each crystal was relaxed beforehand in r²SCAN+rVV10 in VASP. The learned potential PET-MAD ranked its faces and endings, and with D3 chose the arrangement, and but for magnetic metals and some other magnets set the film's thinning and inner displacements and each slab's far face, which DFT holds as they are. r²SCAN+rVV10 in our DFT code (PAW, 480 eV, dipole correction) relaxed up to 6 Å on each side of the interface, and the same atoms of each slab alone, for up to three pairs of endings. The values are those of the pair with the highest work of separation less the cost of its two cuts, which is the potential's less what the bare slabs gain in DFT. Band edges are those of the unstrained bulk crystals in HSE06, plus any spin–orbit shift from r²SCAN in VASP, lined up by the atoms' potentials in each slab's middle, and followed to the interface along any field there.", "check_against_measurements": {"summary": "The barriers were compared with published measurements on 249 pairs, whatever face was measured and with a pair's two barriers related by its measured gap, and were 0.45 eV off for electrons and 0.53 for holes (root mean square), with the largest misses on wide gaps. Their differences between two substrates under one metal beat predicting none, though for electrons only narrowly without the gaps of over 5 eV, but those between two metals on one substrate didn't: they were 0.44 eV off against 0.38, though 70% of those measured at 0.2 eV or more had the right sign. The works were compared with those of 62 pairs, mostly from liquid drops on ceramics or glass and then raised by 28% (the median by which the solid metals' calculated surface energies exceed their liquids' measured surface tensions), and were 0.76 J/m² too high on average, most of all on nitrides, SiC and diamond, and their differences were worse than predicting none (1.04 against 0.54 J/m²). The dipole is unchecked. Where two metals' barriers were calculated to differ by 0.65 eV or more, the measured difference was typically a third of that, so a ranking of metals is the calculation's, and may not hold in real contacts. The 25 electron barriers that were calculated at 0.6 eV or less, with 1.5 eV or more for holes, were 0.5 eV too low on average. About a fifth of the library was added after this comparison: most of its magnets, ordered alloys and semimetals, every crystal of over 24 atoms, and those with Pr, Nd or a noble gas. Eleven electron barriers with those metals, seven of them Cr's, were then 0.77 eV off, or 0.43 without Cr on BN, which was 2.2 eV too low. Three more were stopped unfinished.", "properties": {"electron barrier": {"bar": "missed, with an error in a change of substrate of 0.63 eV, against a bar of 0.40 and 1.31 for predicting no change", "least_change_taken_as_resolved": "0.65 eV"}, "hole barrier": {"bar": "missed, with an error in a change of substrate of 0.80 eV, against a bar of 0.40 and 1.71 for predicting no change", "least_change_taken_as_resolved": "0.8 eV"}}, "failed": {"a barrier's change between two metals on one substrate": "an error of 0.44 eV, against a bar of 0.40 and 0.38 for predicting no change", "work of separation": "an error in a change of 1.04 J/m², against a bar of 0.45 and 0.54 for predicting no change"}}, "known_limit": "Against measurements of liquid metals on crystals with a gap, this method's works of separation did worse than predicting no change. They are those of ideal, clean faces, and can be many times the measured ones, above all on diamond, SiC and nitrides.", "warnings": ["Nothing tests how far the two crystals would react in time, or whether this interface could be grown. Other faces, endings or oxygen contents can give very different values."], "caution": "Some of these results are doubtful; see the notes after them.", "substrate": {"formula": "Zr2N2S", "space_group": "P6_3/mmc", "lattice_lengths_A": [3.612, 3.612, 12.842], "face": "(0001)", "cells_in_the_ending": 1, "outer_planes_before_relaxing": "N, Zr at 0.4 Å, S at 2.3 Å", "on_the_relaxed_bare_face": "each element's outermost atom lies at a depth of 0.0 Å for N, 0.5 Å for Zr and 2.4 Å for S", "hse06_gap_eV": 1.43, "r2scan_rvv10_gap_without_spin_orbit_coupling_eV": 0.88, "spin_orbit_coupling_included": true, "bare_ionisation_energy_eV": 5.73, "bare_electron_affinity_eV": 4.3}, "film": {"formula": "V2AlC", "space_group": "P6_3/mmc", "lattice_lengths_A": [2.88, 2.88, 13.097], "face": "(0001)", "cells_in_the_ending": 1, "outer_planes_before_relaxing": "V, C at 1.1 Å, V at 2.3 Å", "on_the_relaxed_bare_face": "each element's outermost atom lies at a depth of 0.0 Å for V, 1.1 Å for C and 4.5 Å for Al", "note": "The lattice lengths are the unstrained crystal's, and the bare levels the strained film's.", "bare_work_function_eV": 5.1}, "fit": "12 cells of V₂AlC(0001) on 7 of Zr₂N₂S(0001), with [1-100] along [5-4-10], in 79.1 Å² and 236 atoms; the film is strained by −4.2% and −4.2% in the plane and +2.2% along its normal", "values": {"electron_barrier_eV": -0.23, "hole_barrier_eV": 1.66, "work_of_separation_J_per_m2": 3.99, "shortest_distance_across_A": 1.94, "interface_dipole_eV": 1.03}, "standard_errors": {"electron_barrier_eV": 0.23, "hole_barrier_eV": 0.23, "interface_dipole_eV": 0.23}, "definitions": {"electron_barrier_eV": "The substrate's conduction edge less the Fermi level.", "hole_barrier_eV": "The Fermi level less the substrate's valence edge.", "work_of_separation_J_per_m2": "The energy to part the interface into two relaxed slabs, with the film still strained.", "shortest_distance_across_A": "The shortest distance between an atom of the substrate and one of the film.", "interface_dipole_eV": "How far joining raises the film's levels against the substrate's, from where a common vacuum level puts them.", "standard_errors": "Rough allowances for tied endings, a field in a slab, charge in r²SCAN's bands or a semimetal's gap on the k-mesh. They aren't statistical, and leave out the method's own error."}, "search": ["the learned potential PET-MAD, with D3's dispersion, relaxed 32 placings of 2 pairs of endings, and has a work of separation of 4.39 J/m² for this one", "Zr₂N₂S ends, before relaxing and in one cell of its face, in N, Zr at 0.4 Å, S at 2.3 Å", "V₂AlC ends, before relaxing and in one cell of its face, in V, C at 1.1 Å, V at 2.3 Å"], "other_endings": [], "bonding": "shortest distance across 1.94 Å (V–N, the film's atom first); contacts within 1.17 times their covalent radii and 0.7 Å of both atoms' shortest: V–N 24.0 per nm² at 1.94–2.61 Å, V–Zr 6.3 per nm² at 2.57–2.85 Å", "structure": {"cell_A": [[-1.806, 9.384, 0.0], [-7.223, -6.256, 0.0], [0.0, 0.0, 50.4]], "symbols": "N Zr S Zr N N Zr S Zr N N Zr S Zr N N Zr S Zr N N Zr S Zr N N Zr S Zr N N Zr S Zr N N Zr S Zr N N Zr S Zr N N Zr S Zr N N Zr S Zr N N Zr S Zr N N Zr S Zr N N Zr S Zr N N Zr S Zr N N Zr S Zr N N Zr S Zr N N Zr S Zr N N Zr S Zr N N Zr S Zr N N Zr S Zr N N Zr S Zr N N Zr S Zr N N Zr S Zr N N Zr S Zr N N Zr S Zr N N Zr S Zr N N Zr S Zr N Al V C V Al V C V Al V C V Al V C V Al V C V Al V C V Al V C V Al V C V Al V C V Al V C V Al V C V Al V C V Al V C V Al V C V Al V C V Al V C V Al V C V Al V C V Al V C V Al V C V Al V C V Al V C V Al V C V Al V C V", "substrate_atoms": 140, "positions_from_the_learned_potential_A": [[-3.61, -2.08, 6.65], [-5.42, -1.04, 7.19], [-5.42, -3.13, 9.06], [-5.42, -1.04, 10.96], [-3.61, -2.09, 11.39], [-5.42, -1.04, 13.14], [-3.61, -2.09, 13.58], [-5.42, -3.13, 15.47], [-3.61, -2.09, 17.37], [-5.42, -1.04, 17.81], [-3.61, -2.09, 19.56], [-5.42, -1.04, 20.0], [-5.42, -3.13, 21.9], [-5.42, -1.04, 23.79], [-3.61, -2.09, 24.24], [-5.41, -1.05, 25.99], [-3.61, -2.08, 26.38], [-5.48, -3.12, 28.36], [-3.76, -2.07, 30.11], [-5.67, -0.6, 31.08], [-5.42, 1.05, 6.65], [-7.22, 2.09, 7.19], [-7.22, 0.0, 9.06], [-7.23, 2.09, 10.96], [-5.42, 1.04, 11.39], [-7.22, 2.09, 13.14], [-5.42, 1.04, 13.58], [-7.22, -0.0, 15.47], [-5.42, 1.04, 17.37], [-7.22, 2.09, 17.81], [-5.42, 1.04, 19.56], [-7.22, 2.09, 20.0], [-7.22, -0.0, 21.9], [-7.22, 2.09, 23.79], [-5.42, 1.04, 24.24], [-7.22, 2.09, 25.99], [-5.42, 1.04, 26.38], [-7.18, -0.02, 28.29], [-5.49, 1.28, 30.08], [-7.49, 1.93, 31.04], [-1.8, 1.05, 6.65], [-3.61, 2.09, 7.19], [-3.61, 0.0, 9.06], [-3.61, 2.09, 10.96], [-1.81, 1.04, 11.39], [-3.61, 2.09, 13.14], [-1.81, 1.04, 13.58], [-3.61, -0.0, 15.47], [-1.81, 1.04, 17.37], [-3.61, 2.09, 17.81], [-1.81, 1.04, 19.56], [-3.61, 2.09, 20.0], [-3.61, -0.0, 21.9], [-3.61, 2.09, 23.79], [-1.81, 1.04, 24.24], [-3.61, 2.08, 26.0], [-1.81, 1.06, 26.4], [-3.66, -0.01, 28.39], [-1.83, 0.78, 30.14], [-3.52, 1.92, 31.05], [-3.61, 4.18, 6.65], [-5.42, 5.22, 7.19], [-5.42, 3.13, 9.06], [-5.42, 5.21, 10.96], [-3.61, 4.17, 11.39], [-5.42, 5.21, 13.14], [-3.61, 4.17, 13.58], [-5.42, 3.13, 15.47], [-3.61, 4.17, 17.37], [-5.42, 5.21, 17.81], [-3.61, 4.17, 19.56], [-5.42, 5.21, 20.0], [-5.42, 3.13, 21.9], [-5.42, 5.21, 23.79], [-3.61, 4.17, 24.24], [-5.42, 5.22, 25.99], [-3.6, 4.18, 26.39], [-5.41, 3.16, 28.31], [-3.64, 4.16, 30.12], [-5.37, 5.3, 30.47], [-7.22, 4.18, 6.65], [-7.22, -4.16, 7.19], [-7.22, -6.25, 9.06], [-7.23, -4.17, 10.96], [-7.22, 4.17, 11.39], [-7.22, -4.17, 13.14], [-7.22, 4.17, 13.58], [0.0, 0.0, 15.47], [-7.22, 4.17, 17.37], [-7.22, -4.17, 17.81], [-7.22, 4.17, 19.56], [-7.22, -4.17, 20.0], [0.0, 0.0, 21.9], [-7.22, -4.17, 23.79], [-7.22, 4.17, 24.24], [-7.22, -4.18, 25.99], [-7.22, 4.17, 26.37], [-9.0, 3.13, 28.38], [-7.12, 4.15, 30.1], [-0.71, 2.36, 31.13], [-7.22, -2.08, 6.65], [-1.8, 5.22, 7.19], [-1.81, 3.13, 9.06], [-1.81, 5.21, 10.96], [-7.22, -2.09, 11.39], [-1.81, 5.21, 13.14], [-7.22, -2.09, 13.58], [-1.81, 3.13, 15.47], [-7.22, -2.09, 17.37], [-1.81, 5.21, 17.81], [-7.22, -2.09, 19.56], [-1.81, 5.21, 20.0], [-1.81, 3.13, 21.9], [-1.81, 5.21, 23.79], [-7.22, -2.09, 24.24], [-1.8, 5.21, 25.98], [-7.23, -2.09, 26.39], [-1.83, 3.11, 28.37], [-7.16, -2.11, 30.11], [-1.57, 5.29, 31.03], [-1.8, 7.31, 6.65], [-1.8, -1.04, 7.19], [-3.61, 6.26, 9.06], [-1.81, -1.04, 10.96], [-1.81, 7.3, 11.39], [-1.81, -1.04, 13.14], [-1.81, 7.3, 13.58], [-3.61, 6.26, 15.47], [-1.81, 7.3, 17.37], [-1.81, -1.04, 17.81], [-1.81, 7.3, 19.56], [-1.81, -1.04, 20.0], [-3.61, 6.26, 21.9], [-1.81, -1.04, 23.79], [-1.81, 7.3, 24.24], [-1.81, -1.03, 26.0], [-1.81, 7.29, 26.37], [-3.6, 6.24, 28.27], [-1.8, 7.18, 29.93], [-3.45, 7.87, 31.02], [-2.26, 2.83, 43.75], [-1.05, 3.87, 41.54], [-2.56, 4.39, 40.38], [-2.26, 2.83, 39.21], [-1.05, 3.87, 37.03], [-2.25, 2.87, 34.92], [-2.59, 4.39, 33.69], [-1.11, 3.88, 32.53], [-5.87, -0.3, 43.75], [-4.66, 0.74, 41.54], [-6.17, 1.27, 40.38], [-5.87, -0.3, 39.21], [-4.66, 0.75, 37.03], [-5.89, -0.29, 34.85], [-6.15, 1.23, 33.64], [-4.58, 0.68, 32.49], [-6.77, -2.91, 43.75], [-5.57, -1.86, 41.54], [-7.07, -1.34, 40.38], [-6.77, -2.9, 39.21], [-5.56, -1.86, 37.03], [-6.75, -2.87, 34.87], [-7.07, -1.34, 33.65], [-5.53, -1.82, 32.57], [-0.45, 0.74, 43.75], [-6.47, -4.47, 41.54], [-0.75, 2.31, 40.38], [-0.45, 0.74, 39.21], [-6.47, -4.47, 37.03], [-0.42, 0.72, 34.87], [-0.74, 2.34, 33.82], [-6.55, -4.39, 32.54], [-3.16, 0.22, 43.75], [-1.95, 1.26, 41.54], [-3.46, 1.79, 40.38], [-3.16, 0.22, 39.21], [-1.95, 1.27, 37.03], [-3.15, 0.21, 34.9], [-3.47, 1.77, 33.83], [-1.96, 1.4, 32.6], [-4.06, -2.38, 43.75], [-2.86, -1.34, 41.54], [-4.36, -0.82, 40.38], [-4.06, -2.38, 39.21], [-2.86, -1.34, 37.03], [-4.04, -2.41, 34.84], [-4.34, -0.83, 33.73], [-2.75, -1.3, 32.61], [-6.77, 4.39, 43.75], [-5.57, 5.44, 41.54], [-5.27, -3.43, 40.38], [-6.77, 4.39, 39.21], [-5.56, 5.44, 37.03], [-6.77, 4.38, 34.83], [-5.25, -3.44, 33.68], [-5.58, 5.39, 32.43], [-3.16, 7.52, 43.75], [-1.95, 8.56, 41.54], [-1.65, -0.3, 40.38], [-3.16, 7.52, 39.21], [-1.95, 8.56, 37.03], [-3.12, 7.51, 34.85], [-1.62, -0.25, 33.71], [-1.95, 8.58, 32.4], [-4.06, 4.91, 43.75], [-2.86, 5.96, 41.54], [-4.36, 6.48, 40.38], [-4.06, 4.91, 39.21], [-2.86, 5.96, 37.03], [-4.07, 4.94, 34.83], [-4.36, 6.46, 33.63], [-2.81, 5.95, 32.49], [-4.96, 2.31, 43.75], [-3.76, 3.35, 41.54], [-5.27, 3.87, 40.38], [-4.97, 2.31, 39.21], [-3.76, 3.35, 37.03], [-5.01, 2.29, 34.88], [-5.28, 3.85, 33.68], [-3.8, 3.22, 32.62], [-7.67, 1.79, 43.75], [-6.47, 2.83, 41.54], [-7.97, 3.35, 40.38], [-7.67, 1.79, 39.21], [-6.47, 2.83, 37.03], [-7.7, 1.75, 34.82], [-7.99, 3.37, 33.66], [-6.53, 2.77, 32.56], [-1.35, 5.43, 43.75], [-7.37, 0.22, 41.54], [-1.65, 7.0, 40.38], [-1.35, 5.44, 39.21], [-7.37, 0.22, 37.03], [-1.34, 5.47, 34.83], [-1.65, 7.01, 33.57], [-7.31, 0.19, 32.31]], "relaxed_positions_A": [[-3.61, -2.08, 6.65], [-5.42, -1.04, 7.19], [-5.42, -3.13, 9.06], [-5.42, -1.04, 10.96], [-3.61, -2.09, 11.39], [-5.42, -1.04, 13.14], [-3.61, -2.09, 13.58], [-5.42, -3.13, 15.47], [-3.61, -2.09, 17.37], [-5.42, -1.04, 17.81], [-3.61, -2.09, 19.56], [-5.42, -1.04, 20.0], [-5.42, -3.13, 21.9], [-5.42, -1.04, 23.79], [-3.61, -2.09, 24.24], [-5.42, -1.05, 25.99], [-3.61, -2.08, 26.38], [-5.48, -3.13, 28.39], [-3.67, -2.07, 30.13], [-5.65, -0.6, 31.12], [-5.42, 1.05, 6.65], [-7.22, 2.09, 7.19], [-7.22, 0.0, 9.06], [-7.23, 2.09, 10.96], [-5.42, 1.04, 11.39], [-7.22, 2.09, 13.14], [-5.42, 1.04, 13.58], [-7.22, 0.0, 15.47], [-5.42, 1.04, 17.37], [-7.22, 2.09, 17.81], [-5.42, 1.04, 19.56], [-7.22, 2.09, 20.0], [-7.22, 0.0, 21.9], [-7.22, 2.09, 23.79], [-5.42, 1.04, 24.24], [-7.23, 2.08, 25.99], [-5.42, 1.04, 26.38], [-7.18, -0.01, 28.33], [-5.52, 1.28, 30.1], [-7.5, 1.95, 31.07], [-1.8, 1.05, 6.65], [-3.61, 2.09, 7.19], [-3.61, 0.0, 9.06], [-3.61, 2.09, 10.96], [-1.81, 1.04, 11.39], [-3.61, 2.09, 13.14], [-1.81, 1.04, 13.58], [-3.61, 0.0, 15.47], [-1.81, 1.04, 17.37], [-3.61, 2.09, 17.81], [-1.81, 1.04, 19.56], [-3.61, 2.09, 20.0], [-3.61, 0.0, 21.9], [-3.61, 2.09, 23.79], [-1.81, 1.04, 24.24], [-3.62, 2.08, 25.99], [-1.81, 1.05, 26.4], [-3.68, -0.0, 28.39], [-1.86, 0.78, 30.14], [-3.5, 1.93, 31.12], [-3.61, 4.18, 6.65], [-5.42, 5.22, 7.19], [-5.42, 3.13, 9.06], [-5.42, 5.21, 10.96], [-3.61, 4.17, 11.39], [-5.42, 5.21, 13.14], [-3.61, 4.17, 13.58], [-5.42, 3.13, 15.47], [-3.61, 4.17, 17.37], [-5.42, 5.21, 17.81], [-3.61, 4.17, 19.56], [-5.42, 5.21, 20.0], [-5.42, 3.13, 21.9], [-5.42, 5.21, 23.79], [-3.61, 4.17, 24.24], [-5.42, 5.21, 25.99], [-3.6, 4.18, 26.4], [-5.41, 3.17, 28.34], [-3.64, 4.15, 30.15], [-5.38, 5.29, 30.51], [-7.22, 4.18, 6.65], [-7.22, -4.16, 7.19], [-7.22, -6.25, 9.06], [-7.23, -4.17, 10.96], [-7.22, 4.17, 11.39], [-7.22, -4.17, 13.14], [-7.22, 4.17, 13.58], [0.0, 0.0, 15.47], [-7.22, 4.17, 17.37], [-7.22, -4.17, 17.81], [-7.22, 4.17, 19.56], [-7.22, -4.17, 20.0], [0.0, 0.0, 21.9], [-7.22, -4.17, 23.79], [-7.22, 4.17, 24.24], [-7.23, -4.18, 25.99], [-7.22, 4.17, 26.38], [-9.01, 3.13, 28.39], [-7.18, 4.19, 30.15], [-0.62, 2.28, 31.16], [-7.22, -2.08, 6.65], [-1.8, 5.22, 7.19], [-1.81, 3.13, 9.06], [-1.81, 5.21, 10.96], [-7.22, -2.09, 11.39], [-1.81, 5.21, 13.14], [-7.22, -2.09, 13.58], [-1.81, 3.13, 15.47], [-7.22, -2.09, 17.37], [-1.81, 5.21, 17.81], [-7.22, -2.09, 19.56], [-1.81, 5.21, 20.0], [-1.81, 3.13, 21.9], [-1.81, 5.21, 23.79], [-7.22, -2.09, 24.24], [-1.8, 5.21, 25.98], [-7.23, -2.09, 26.39], [-1.83, 3.11, 28.38], [-7.13, -2.08, 30.14], [-1.58, 5.26, 31.07], [-1.8, 7.31, 6.65], [-1.8, -1.04, 7.19], [-3.61, 6.26, 9.06], [-1.81, -1.04, 10.96], [-1.81, 7.3, 11.39], [-1.81, -1.04, 13.14], [-1.81, 7.3, 13.58], [-3.61, 6.26, 15.47], [-1.81, 7.3, 17.37], [-1.81, -1.04, 17.81], [-1.81, 7.3, 19.56], [-1.81, -1.04, 20.0], [-3.61, 6.26, 21.9], [-1.81, -1.04, 23.79], [-1.81, 7.3, 24.24], [-1.81, -1.04, 26.0], [-1.81, 7.3, 26.38], [-3.61, 6.25, 28.29], [-1.79, 7.15, 29.96], [-3.45, 7.92, 31.03], [-2.24, 2.81, 43.81], [-1.03, 3.86, 41.6], [-2.54, 4.38, 40.44], [-2.24, 2.82, 39.27], [-1.03, 3.86, 37.09], [-2.24, 2.85, 34.96], [-2.57, 4.37, 33.75], [-1.07, 3.88, 32.55], [-5.85, -0.31, 43.81], [-4.65, 0.73, 41.6], [-6.15, 1.25, 40.44], [-5.85, -0.31, 39.27], [-4.65, 0.73, 37.09], [-5.86, -0.31, 34.9], [-6.14, 1.22, 33.7], [-4.59, 0.67, 32.52], [-6.75, -2.92, 43.81], [-5.55, -1.88, 41.6], [-7.06, -1.35, 40.44], [-6.75, -2.92, 39.27], [-5.55, -1.87, 37.09], [-6.73, -2.9, 34.92], [-7.05, -1.35, 33.7], [-5.52, -1.84, 32.61], [-0.43, 0.73, 43.81], [-6.45, -4.48, 41.6], [-0.74, 2.3, 40.44], [-0.43, 0.73, 39.27], [-6.45, -4.48, 37.09], [-0.41, 0.72, 34.93], [-0.73, 2.33, 33.86], [-6.54, -4.39, 32.58], [-3.14, 0.21, 43.81], [-1.94, 1.25, 41.6], [-3.44, 1.77, 40.44], [-3.14, 0.21, 39.27], [-1.94, 1.25, 37.09], [-3.13, 0.19, 34.94], [-3.44, 1.76, 33.87], [-1.94, 1.39, 32.64], [-4.04, -2.4, 43.81], [-2.84, -1.36, 41.6], [-4.35, -0.83, 40.44], [-4.05, -2.4, 39.27], [-2.84, -1.35, 37.09], [-4.03, -2.42, 34.89], [-4.32, -0.84, 33.77], [-2.74, -1.33, 32.63], [-6.75, 4.38, 43.81], [-5.55, 5.42, 41.6], [-5.25, -3.44, 40.44], [-6.75, 4.38, 39.27], [-5.55, 5.42, 37.09], [-6.75, 4.37, 34.89], [-5.23, -3.45, 33.73], [-5.56, 5.37, 32.47], [-3.14, 7.51, 43.81], [-1.94, 8.55, 41.6], [-1.64, -0.31, 40.44], [-3.14, 7.51, 39.27], [-1.94, 8.55, 37.09], [-3.12, 7.5, 34.87], [-1.61, -0.26, 33.76], [-1.92, 8.54, 32.44], [-4.04, 4.9, 43.81], [-2.84, 5.94, 41.6], [-4.35, 6.47, 40.44], [-4.05, 4.9, 39.27], [-2.84, 5.94, 37.09], [-4.06, 4.91, 34.89], [-4.34, 6.45, 33.69], [-2.79, 5.91, 32.54], [-4.95, 2.29, 43.81], [-3.74, 3.34, 41.6], [-5.25, 3.86, 40.44], [-4.95, 2.29, 39.27], [-3.74, 3.34, 37.09], [-4.98, 2.29, 34.92], [-5.27, 3.85, 33.73], [-3.79, 3.21, 32.64], [-7.66, 1.77, 43.81], [-6.45, 2.82, 41.6], [-7.96, 3.34, 40.44], [-7.66, 1.77, 39.27], [-6.45, 2.82, 37.09], [-7.66, 1.75, 34.87], [-7.98, 3.35, 33.71], [-6.52, 2.76, 32.59], [-1.34, 5.42, 43.81], [-7.36, 0.21, 41.6], [-1.64, 6.99, 40.44], [-1.34, 5.42, 39.27], [-7.35, 0.21, 37.09], [-1.33, 5.44, 34.88], [-1.63, 6.99, 33.66], [-7.31, 0.19, 32.32]], "largest_force_eV_per_A": 0.071}, "notes_on_the_results": {"warnings": ["The Fermi level has reached r²SCAN's own conduction band, whose carriers hold it back, so the barriers are less sure. The edges are read just behind the relaxed atoms.", "A negative barrier's size isn't reliable, since the edges were corrected after the charge had settled, and the k-mesh misses the band's extremum. It means that there is little or no barrier, and that the other is about the gap."]}, "run_times": ["structure search with the learned potential PET-MAD and D3 (236 atoms): 464 s on 16 vCPUs (AMD EPYC).", "r²SCAN+rVV10 potentials and edges of a bulk crystal in our DFT code (10 atoms): 8 s on 16 vCPUs (AMD EPYC).", "HSE06 band edges of a bulk crystal in our DFT code (10 atoms): 9 s on 16 vCPUs (AMD EPYC).", "r²SCAN+rVV10 relaxation of a slab in our DFT code, 3 runs (96 to 236 atoms): 68 to 1,062 s each on 16 vCPUs (Intel Xeon).", "r²SCAN+rVV10 single point of a slab in our DFT code (236 atoms): 371 s on 60 vCPUs (AMD EPYC).", "r²SCAN+rVV10 single point of a slab in our DFT code, 2 runs (96 to 140 atoms): 146 to 278 s each on 16 vCPUs (Intel Xeon)."]}